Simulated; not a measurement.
{"formula": "RbTiPo2", "space_group": "C2/c", "property": "orbital make-up of the electronic states", "method": {"name": "r²SCAN+rVV10, with Löwdin's projections of the states", "program": "our DFT code", "known_error": "In our tests on 61 crystals, our DFT code and VASP agreed within 0.05 eV on a centre and 1 point on a share nine times in ten, but another choice of orbitals often changes a share by 10 to 60% of itself, and typically moves a centre by 0.1 eV, or by 0.3 for an early metal's d and 0.7 for a metal's p."}, "notes": ["Our DFT code projects the states on free atoms' orbitals, made orthogonal by Löwdin's method, and our own script averages over energy, so counts and shares are approximate.", "A shell's centre is the mean energy of the middle 80% of its filled states, over all its element's atoms, and its marks are the means around their 10% and 90% points. Its count includes its share of the bonds, so a formally empty shell has one too.", "Energies are from the valence-band top, and states are counted down to −17 eV. A shell may have gaps between its marks, so its centre is a mean and needn't be a level. Weight in a distant band can pull a mark far out, and the centre too.", "The shares of the highest filled and the lowest empty state are means over any states that are degenerate with them. Those within 0.3 eV can differ, since a flatter band nearby can outweigh that state.", "The rest of the states lies in shells that aren't named, such as most elements' outer s, or in no orbital, as between the atoms. Most metals' empty p shells aren't projected on, so their neighbours' counts and shares take in part of that weight.", "These states are calculated without spin–orbit coupling, which would split Po 6p and Rb 4p.", "The remaining notes are on the crystal's structure and ground state.", "Nearly all the compounds of Po from which the hull is built are copies of like elements' compounds, so a missing competing phase is likelier than usual.", "Without a U, the gap in r²SCAN+rVV10 of a compound with moments on an open d shell can be several times too narrow.", "r²SCAN+rVV10 can choose the wrong magnetic order, or give one to a crystal that really has none."], "caution": "The crystal's structure or ground state is in some doubt; see the notes after the results.", "structure": {"cell": {"a": 8.123, "b": 13.35, "c": 6.506, "beta": 114.63}, "sites": [["Rb", "4e", 0, 0.1394, 0.25], ["Ti", "4e", 0, 0.5022, 0.25], ["Po", "8f", 0.2132, 0.3825, 0.1149]], "relaxed_in": "r²SCAN+rVV10", "starting_structure": "a guess, made by putting other elements into another crystal's structure, with its cell estimated from like compounds, by learned potentials and a fit to DFT's volumes"}, "values": {"filled_shells": {"Rb 4p": {"electrons_per_atom": 6.0, "centre_eV": -11.63, "lower_mark_eV": -11.7, "upper_mark_eV": -11.6}, "Ti 3d": {"electrons_per_atom": 2.8, "centre_eV": -1.27, "lower_mark_eV": -3.2, "upper_mark_eV": 0.0}, "Po 6p": {"electrons_per_atom": 4.7, "centre_eV": -1.97, "lower_mark_eV": -3.1, "upper_mark_eV": -1.0}}, "shares_within_0.3_eV_of_the_valence_band_top_percent": {"Ti 3d": 80, "Po 6p": 14, "the rest": 6}, "shares_within_0.3_eV_of_the_conduction_band_bottom_percent": {"Ti 3d": 89, "Po 6p": 8, "the rest": 3}, "shares_of_the_highest_filled_state_percent": {"Ti 3d": 93, "Po 6p": 2, "the rest": 6}, "shares_of_the_lowest_empty_state_percent": {"Ti 3d": 97, "the rest": 3}}, "ground_state": {"method": "r²SCAN+rVV10", "program": "our DFT code", "energy_above_hull_meV_per_atom": 0, "magnetic_order": "antiferromagnetic"}, "notes_on_the_results": {"notes": ["The highest energy at which Rb 4p holds most of the states is −11.50 eV, and the next band begins 7.65 eV above that.", "The remaining notes are on the crystal's structure and ground state.", "The ground state's band edges weren't searched for again with spin–orbit coupling, so its gap with that may be too wide."]}, "run_times": {"this_property": ["Our DFT code, r²SCAN+rVV10 single point with density of states (16 atoms, 60 k-points, 360-point k-mesh for the density of states, spin-polarised): 3.6 min on 16 vCPUs (Intel Xeon)."]}}